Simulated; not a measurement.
{"subject": "Segregation of P to the Σ5 (310)[001] symmetric tilt boundary of Mo (bcc)", "series": ["Guests at the Σ5 (310)[001] symmetric tilt boundary of Mo (bcc), in which the guest changes", "P at the grain boundaries of Mo (bcc), in which the boundary changes", "P at the Σ5 (310)[001] symmetric tilt boundary of bcc metals, in which the host changes"], "method": "Plane-wave PAW r²SCAN, at a cutoff of 450 eV, with no spin–orbit coupling, zero-point energy or entropy. The periodic cell has 130 sites and one guest for every 0.78 nm² of the boundary, 9.3 Å from its images. Its size is fixed, and its second boundary, whose atoms are held, is 13.2 Å away. The learned potential PET-MAD proposed forms at the boundary from 56 starts. r²SCAN relaxed 7 of those forms, mostly the likeliest to be lowest. The perfect crystal, in a cell of 128 sites, was searched likewise. The starts had the guest both on sites and in holes, and an atom that it replaces goes to the perfect crystal. A guest beside a vacancy wasn't tried, and a large one may lie lower there. Relaxations ran to 0.015 eV/Å, looser than the program's default, on 5 k-points with a Gaussian smearing of 0.25 eV. Each energy is a single point on 26 k-points, at a smearing of 0.15 eV, with a search for lower electronic states, extrapolated to no smearing. In those the program solves a few k-points and interpolates to the rest, which isn't its default, and the search's trials take a coarser mesh. The other cells' meshes are about as dense. The other methods are such single points on r²SCAN's lowest structures, scaled to their own volume of Mo: PBEsol (300 eV, lengths × 0.9932) and RPBE (300 eV, lengths × 1.008). Neighbours are an element's atoms up to 1.25 times as far as its nearest. A segregation energy is a form's energy less that of the guest's lowest form in the perfect crystal, so a negative one means that the boundary binds it. Whether the guest would dissolve or precipitate isn't tested.", "known_errors": "In our tests on 14 cases in metals, twice the area moved the lowest segregation energy by 0.04 eV on average (6% of the mean size, and at most 0.20 eV), and the change in the work of separation by 0.05 eV on average (5% of the mean size, and at most 0.39 eV). Harder searches on other potentials found a form over 0.05 eV lower, in the bulk or at the boundary, in none of 40 random cases, and on the faces in 1 of 40.", "lab_check": "This sort missed its lab check, of segregation energies in metals. Differences between guests' enthalpies in one metal were off by 0.43 eV, or 139% of their measured size. The median of three of our higher-energy boundaries stood for a polycrystal. Ours is the lowest site's energy at 0 K, while a measurement is made hot, and averages over many sites.", "clean_boundary": {"method": "r²SCAN", "crystal": "bcc", "sigma": 5, "disorientation_deg": 36.87, "energy_J_m2": 1.835, "excess_volume_A": 0.24, "work_of_separation_J_m2": 4.91, "roomiest_hole_radius_A": 2.19, "roomiest_hole_radius_in_the_bulk_A": 1.76, "repeat_in_coincidence_cells": 1, "found_by": "A search of 1,734 trials on interatomic potentials, ranked by the learned PET-MAD, varied the grains' slide, the boundary's number of atoms and its repeat, at the crystal's composition. r²SCAN relaxed the lowest candidates, and this is the lowest of those that ended soundly, or the simplest that ties with it."}, "in_the_perfect_crystal": [{"form": "in place of Mo", "r²SCAN": {"site_without_the_guest": {"neighbours": "14 Mo at a mean 2.91 Å", "Voronoi_volume_A3": 15.6}, "guest_to_neighbours_A": {"Mo": [2.72, 2.72, 2.72, 2.72, 2.72, 2.72, 2.72, 2.72, 3.14, 3.14, 3.14, 3.14, 3.14, 3.14]}, "guest_Voronoi_volume_A3": 15.5, "largest_move_of_the_host_A": 0.01, "guest_Bader_charge_e": -1.04}}], "at_the_boundary": [{"form": "interstitial, on the plane", "such_places_per_nm2": 6.37, "r²SCAN": {"nearest_site_of_the_clean_cell_A": 2.02, "guest_to_neighbours_A": {"Mo": [2.34, 2.34, 2.43, 2.44, 2.44, 2.44, 2.51, 2.51]}, "guest_Voronoi_volume_A3": 11.9, "largest_move_of_the_host_A": 0.34, "guest_Bader_charge_e": -1.27, "segregation_energy_eV": -1.62}}, {"form": "in place of Mo, 1.2 Å from the plane", "such_places_per_nm2": 12.74, "r²SCAN": {"site_without_the_guest": {"neighbours": "11 Mo at a mean 2.87 Å", "Voronoi_volume_A3": 16.4}, "guest_to_neighbours_A": {"Mo": [2.47, 2.51, 2.53, 2.59, 2.65, 2.68, 2.92, 2.97, 2.98, 2.99]}, "guest_Voronoi_volume_A3": 15.3, "largest_move_of_the_host_A": 0.2, "guest_Bader_charge_e": -1.07, "segregation_energy_eV": -1.26}}, {"form": "in place of Mo, 0.3 Å from the plane (the roomiest site)", "such_places_per_nm2": 6.37, "r²SCAN": {"site_without_the_guest": {"neighbours": "12 Mo at a mean 2.95 Å", "Voronoi_volume_A3": 17.3}, "guest_off_that_site_A": 0.6, "guest_to_neighbours_A": {"Mo": [2.5, 2.54, 2.55, 2.57, 2.59, 2.71, 2.76, 3.01, 3.06]}, "guest_Voronoi_volume_A3": 16.1, "largest_move_of_the_host_A": 0.22, "guest_Bader_charge_e": -1.04, "segregation_energy_eV": -0.95}}, {"form": "interstitial, 0.8 Å from the plane", "such_places_per_nm2": 12.74, "r²SCAN": {"nearest_site_of_the_clean_cell_A": 1.37, "guest_to_neighbours_A": {"Mo": [2.34, 2.36, 2.47, 2.48, 2.48, 2.49, 2.54, 2.78]}, "guest_Voronoi_volume_A3": 13.2, "largest_move_of_the_host_A": 0.98, "guest_Bader_charge_e": -1.17, "segregation_energy_eV": -0.75}}, {"form": "interstitial, 1.1 Å from the plane", "such_places_per_nm2": 12.74, "r²SCAN": {"nearest_site_of_the_clean_cell_A": 1.22, "guest_to_neighbours_A": {"Mo": [2.33, 2.37, 2.43, 2.46, 2.5, 2.56, 2.56]}, "guest_Voronoi_volume_A3": 13.4, "largest_move_of_the_host_A": 1.23, "guest_Bader_charge_e": -1.15, "segregation_energy_eV": -0.7}}, {"form": "in place of Mo, 2.1 Å from the plane", "such_places_per_nm2": 12.74, "r²SCAN": {"site_without_the_guest": {"neighbours": "13 Mo at a mean 2.90 Å", "Voronoi_volume_A3": 16.0}, "guest_to_neighbours_A": {"Mo": [2.57, 2.58, 2.61, 2.62, 2.64, 2.72, 2.74, 2.98, 3.02, 3.1]}, "guest_Voronoi_volume_A3": 15.3, "largest_move_of_the_host_A": 0.21, "guest_Bader_charge_e": -1.08, "segregation_energy_eV": -0.52}}, {"form": "in place of Mo, 3.1 Å from the plane (the tightest site)", "such_places_per_nm2": 12.74, "r²SCAN": {"site_without_the_guest": {"neighbours": "13 Mo at a mean 2.88 Å", "Voronoi_volume_A3": 15.6}, "guest_to_neighbours_A": {"Mo": [2.62, 2.64, 2.66, 2.67, 2.68, 2.7, 2.74, 2.81, 3.06, 3.1, 3.11, 3.19, 3.21]}, "guest_Voronoi_volume_A3": 15.2, "largest_move_of_the_host_A": 0.13, "guest_Bader_charge_e": -1.04, "segregation_energy_eV": -0.15}}], "lowest_form": {"segregation_energy_eV": {"r²SCAN": -1.62, "PBEsol": -1.47, "RPBE": -1.56}, "agreement": "The methods agree on the sign. In r²SCAN, PBEsol and RPBE the boundary binds the guest. They span 0.15 eV, or 9% of the largest."}, "cohesion": {"method": "The cell is parted at the weakest cut that was found for the clean boundary (others may be as weak) by 13 Å of vacuum, with a dipole correction, and relaxed. The change in the work of separation is the guest's energy on the faces less that in its lowest form at the boundary (Rice and Wang's measure), so a positive one strengthens it and a negative one embrittles it. This is ideal brittle parting, with no plasticity, and it matters only as far as the guest gathers there. r²SCAN relaxed 2 of the potential's forms on the faces.", "lab_check": "This sort passed its lab check, of the sign of a guest's effect on cohesion in metals. Most of those measurements are loose, and the size of the change is unchecked.", "with_the_guest_in_its_lowest_form_on_or_just_under_either_face": {"form": "added, 0.7 Å beyond the outermost plane of a face", "r²SCAN": {"guest_to_neighbours_A": {"Mo": [2.49, 2.49, 2.5, 2.5, 2.64]}, "largest_move_of_the_host_A": 0.27, "guest_Bader_charge_e": -1.06, "change_in_work_function_eV": 0.14, "segregation_energy_eV": -3.3}, "change_in_work_of_separation_eV_per_guest": {"r²SCAN": -1.69, "PBEsol": -1.46, "RPBE": -1.51}, "at_this_coverage": {"r²SCAN": {"J_m2": -0.35, "percent_of_the_clean_work": -7.0}}, "agreement": "The methods agree on the sign. In r²SCAN, PBEsol and RPBE it lowers the work of separation of the boundary. They span 0.23 eV, or 14% of the largest."}, "with_the_guest_left_where_that_cut_finds_it": "the same form"}, "structure": {"about": "The lowest form at the boundary, relaxed in r²SCAN, in Å, from the guest outwards. The boundary is normal to z.", "cell": [[7.877, 4.982, 0.0], [-7.877, 4.982, 0.0], [0.0, 0.0, 26.391]], "atoms": "P 0.00 0.00 0.00; Mo -1.40 1.25 1.39; Mo 1.41 1.25 -1.39; Mo -0.23 -0.88 -2.26; Mo 0.23 -0.88 2.26; Mo -1.63 -1.81 0.03; Mo 1.63 -1.81 -0.03; Mo -1.85 1.17 -1.23; Mo 1.85 1.17 1.23; Mo 0.00 3.15 0.00; Mo -2.92 -0.86 2.17; Mo 2.92 -0.86 -2.17; Mo -0.27 2.18 -3.18; Mo 0.26 2.19 3.18; Mo -0.35 -3.83 -1.21; Mo 0.36 -3.84 1.22; Mo 3.39 -0.83 2.12; Mo -3.39 -0.83 -2.12; Mo -1.32 0.16 4.19; Mo 1.32 0.16 -4.19; Mo -1.32 -2.82 3.14; Mo 1.32 -2.82 -3.14; Mo -1.84 0.17 -4.16; Mo 1.84 0.17 4.16; Mo 1.84 -2.82 3.14; Mo -1.84 -2.82 -3.14; Mo -4.39 1.15 1.22; Mo 4.39 1.15 -1.22; Mo 2.92 2.21 -3.20; Mo -2.92 2.21 3.20; Mo -4.72 -1.80 0.00; Mo 4.72 -1.79 0.00; Mo 3.41 2.16 3.14; Mo -3.42 2.16 -3.14; Mo -5.05 1.14 -1.22; Mo 5.05 1.14 1.22; Mo -0.27 -1.83 -5.15; Mo 0.27 -1.83 5.15; Mo -4.47 0.16 4.16; Mo 4.47 0.16 -4.16; Mo 2.88 -1.82 -5.14; Mo -2.88 -1.82 5.14; Mo 1.31 3.17 -5.13; Mo -1.31 3.17 5.14; Mo -0.28 1.17 -6.13; Mo 0.28 1.17 6.13; Mo -1.85 3.16 -5.13; Mo 1.85 3.16 5.13; Mo -3.41 -1.81 -5.13; Mo 3.41 -1.81 5.13; Mo -6.04 -0.85 2.12; Mo 6.05 -0.85 -2.12; Mo 4.99 0.17 4.15; Mo -4.99 0.17 -4.15; Mo 2.87 1.17 -6.14; Mo -2.88 1.17 6.14; Mo -6.56 -0.82 -2.13; Mo 6.57 -0.82 2.13; Mo 3.43 1.17 6.12; Mo -3.43 1.17 -6.12; Mo 1.29 -0.83 -7.14; Mo -1.29 -0.83 7.14; Mo 1.29 -3.81 -6.12; Mo -1.30 -3.81 6.12; Mo 1.86 -0.83 7.13; Mo -1.86 -0.83 -7.13; Mo -0.29 4.15 -7.13; Mo 0.29 4.15 7.13; Mo 4.44 -0.83 -7.13; Mo -4.44 -0.83 7.13; Mo -1.28 2.16 8.12; Mo 1.28 2.16 -8.12; Mo -0.29 -2.82 -8.12; Mo 0.29 -2.82 8.12; Mo -1.87 2.16 -8.12; Mo 1.87 2.16 8.12; Mo 6.02 1.17 -6.12; Mo -7.61 0.17 4.14; Mo 7.61 0.16 -4.14; Mo -6.02 1.17 6.12; Mo 5.01 -0.83 7.13; Mo -5.01 -0.83 -7.13; Mo 2.86 -2.82 -8.12; Mo -2.86 -2.82 8.12; Mo -0.30 0.18 -9.10; Mo 0.30 0.18 9.10; Mo 4.43 2.16 -8.12; Mo -4.43 2.16 8.12; Mo 2.85 0.18 -9.10; Mo -2.85 0.18 9.10; Mo -3.45 0.18 -9.10; Mo 3.45 0.18 9.10; Mo 1.26 -1.83 -10.10; Mo -1.26 -1.83 10.10; Mo 1.89 -1.83 10.10; Mo -1.89 -1.83 -10.10; Mo -0.32 3.15 -10.10; Mo 0.32 3.15 10.10; Mo 6.00 0.18 -9.10; Mo -6.00 0.18 9.10; Mo 2.83 3.15 -10.10; Mo -2.83 3.15 10.10; Mo 4.41 -1.83 -10.10; Mo -4.41 -1.83 10.10; Mo 1.27 1.18 -11.10; Mo -1.27 1.18 11.10; Mo 6.60 0.18 9.10; Mo -6.60 0.18 -9.10; Mo -1.88 1.18 -11.10; Mo 1.88 1.18 11.10; Mo -0.30 -3.80 -11.10; Mo 0.30 -3.80 11.10; Mo 4.42 1.18 -11.10; Mo -4.42 1.18 11.10; Mo 0.42 -0.82 12.00; Mo -0.42 -0.82 -12.00; Mo -5.03 1.18 -11.09; Mo 5.03 1.18 11.10; Mo 2.73 -0.82 -12.00; Mo -2.73 -0.82 12.00; Mo 3.57 -0.82 12.00; Mo -3.57 -0.82 -12.00; Mo 1.15 4.16 -12.00; Mo -1.15 4.16 12.00; Mo 0.00 2.12 13.20; Mo 5.88 -0.82 -12.00; Mo -5.88 -0.82 12.00; Mo 1.57 -2.86 13.20; Mo -1.58 -2.86 13.20; Mo 3.15 2.12 13.20; Mo -3.15 2.12 13.20"}, "run_times": ["relaxations with the learned potential PET-MAD, which propose the guest's sites, 3 runs (128 to 130 atoms): 111 to 196 s each on 16 vCPUs (AMD EPYC, Intel Xeon).", "r²SCAN relaxation, 16 runs (128 to 131 atoms): 177 to 976 s each on 8 vCPUs (AMD EPYC).", "r²SCAN single point, with a search for lower electronic states, in the DFT code, 2 runs (128 to 130 atoms): 340 to 596 s each on 16 vCPUs (AMD EPYC).", "r²SCAN single point, with a search for lower electronic states, in the DFT code, 9 runs (128 to 131 atoms): 34 to 109 s each on one H200.", "PBEsol stresses of the perfect crystal, for its lattice, in the DFT code (1 atoms): 5 s on 16 vCPUs (AMD EPYC).", "PBEsol single point, with a search for lower electronic states, in the DFT code, 4 runs (128 to 131 atoms): 23 to 34 s each on one H200.", "PBEsol single point, with a search for lower electronic states, in the DFT code, 2 runs (128 to 130 atoms): 144 to 279 s each on 16 vCPUs (AMD EPYC).", "RPBE stresses of the perfect crystal, for its lattice, in the DFT code (1 atoms): 4 s on 16 vCPUs (AMD EPYC).", "RPBE single point, with a search for lower electronic states, in the DFT code, 3 runs (128 to 131 atoms): 16 to 28 s each on one H200.", "RPBE single point, with a search for lower electronic states, in the DFT code, 2 runs (128 to 130 atoms): 100 to 261 s each on 16 vCPUs (AMD EPYC).", "r²SCAN relaxation, 3 runs (130 to 131 atoms): 14 to 20 s each on one H200.", "r²SCAN single point, with a search for lower electronic states, in the DFT code (131 atoms): 75 s on one H100.", "RPBE single point, with a search for lower electronic states, in the DFT code (131 atoms): 27 s on one H100."]}